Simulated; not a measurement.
{"property": "wetting of a surface by a metal: the energies of its first pseudomorphic layers", "metal": "Pt", "substrate": "bare cubic TaN(100)", "series": ["Whole layers on bare cubic TaN(100), by the metal", "Whole layers of Pt, by the substrate"], "slab": "The slab was cut from the bulk crystal, with 3 atomic layers. The lowest is held at the bulk's places. Its cell has 6 atoms. Real cubic TaN has vacancies. A wider cell of this perfect, thin slab distorts, and gains about 0.17 eV for each top Ta, which this cell can't. It's soft, so the methods can differ widely on it. ", "method": "Plane-wave PAW DFT, with a dipole correction, a 15×15 k-mesh and 0.15 eV of Gaussian smearing, from which the energies are extrapolated to none. r²SCAN+rVV10 (cutoff 570 eV) chose the structures. PBEsol (510 eV), rev-vdW-DF2 (510 eV) and RPBE (510 eV) relaxed those again wherever they give a value, with no wider search. All are on r²SCAN+rVV10's lattice. In the DFT code each final energy had a search for lower electronic states with collinear spins, which doesn't try every magnetic order. There is no spin–orbit, zero-point or thermal term, and no vibrations were calculated. The free atom is in each method's lowest state, which needn't be the real atom's.", "search": "Each layer has one atom in the face's smallest cell. It was relaxed from several symmetric places on each of the lowest stacks so far. Each method then relaxed the best again from a shifted start with no symmetry, while the other places may be saddles. Each unslid stack that led in a method was also begun with the slab's free planes slid, with and without the buckling that goes with that, and the other methods also began from the lowest unslid stack. The face's smallest cell allows nothing with a longer period, such as a slightly denser or looser layer, a dislocation, a ripple, or an alloy or antiferromagnetic order within a layer, any of which could lie lower. The clean face is unreconstructed too, which favours wetting where the real one reconstructs.", "definitions": "A layer's energy is the best stack's with it less the best without it, for each atom, over the unstrained bulk metal. If the first is negative, a whole layer is lower than large islands on this bare surface, so the metal wets it in equilibrium. If it's positive, this pseudomorphic layer alone doesn't wet.", "known_errors": "This method missed our own mark against measurements. In r²SCAN+rVV10 the first layer's sign gave the observed growth in 29 of 35 pairs, and wrongly said 'wets' in 1 and 'does not wet' in 5, while guessing that metals alone are wetted gets 29. Most of the latter misses are cobalt's. Real growth needn't be in equilibrium, and no nitride or carbide was among those pairs. On twelve of their own faces, metals' layers, which should be zero, were within 0.04 eV of it (about 1% of their cohesive energies). The smallest cell can hold a layer that isn't stable. ", "doubts": ["Some of these results are doubtful; see the notes after them."], "layers'_energies_over_the_bulk_metal_eV": {"layer 1": {"r²SCAN+rVV10": -0.04, "PBEsol": 0.32, "rev-vdW-DF2": 0.0, "RPBE": -0.18}, "layer 2": {"r²SCAN+rVV10": 0.52, "PBEsol": 0.5, "rev-vdW-DF2": 0.49, "RPBE": 0.44}, "layer 3": {"r²SCAN+rVV10": 0.21, "PBEsol": 0.17, "rev-vdW-DF2": 0.21, "RPBE": 0.2}}, "agreement_on_the_sign": {"layer 1": "the methods disagree", "layer 2": "all 4 methods agree", "layer 3": "all 4 methods agree"}, "first_layer's_change_of_the_surface_energy_J_per_m2": {"r²SCAN+rVV10": -0.07, "PBEsol": 0.53, "rev-vdW-DF2": -0.01, "RPBE": -0.31}, "first_layer's_binding_against_free_atoms_eV": {"r²SCAN+rVV10": 6.15, "PBEsol": 6.1, "rev-vdW-DF2": 5.91, "RPBE": 5.01}, "free_atom's_unpaired_electrons": {"r²SCAN+rVV10": 2.0, "PBEsol": 2.0, "rev-vdW-DF2": 2.0, "RPBE": 2.0}, "bulk_metal_cohesive_energy_eV": {"r²SCAN+rVV10": 6.11, "PBEsol": 6.41, "rev-vdW-DF2": 5.9, "RPBE": 4.83}, "in_r²SCAN+rVV10": {"surface_cell_ang": [[3.102, 0.0], [0.0, 3.102]], "bulk_metal": "fcc, with a = 3.926 Å", "principal_strains_of_the_layers_percent": {"against its own fcc (100)": [11.8, 11.8], "against bcc (100) at the same volume per atom": [-0.4, -0.4]}, "clean_slab": {"work_function_eV": 3.38}, "with 1 layer": {"neighbours_beneath_from_the_first_layer_up": ["1 Ta at 2.55 Å, 1 Ta at 2.60 Å and 1 N at 2.98 Å"], "bader_charges_from_the_first_layer_up_e": [-0.59], "Hirshfeld_moments_from_the_first_layer_up_muB": [0.0], "top_layer's_d_band_centre_within_-10_to_8_eV_of_the_Fermi_level_eV": -2.42, "work_function_eV": 4.52, "atoms_ang": ["Ta 0.000 0.000 2.000", "N 1.551 1.551 2.000", "N 0.419 0.423 4.543", "Ta 1.951 1.950 4.172", "Ta 0.389 0.383 6.828", "N 1.966 1.982 6.322", "Pt 3.550 1.897 8.881"]}, "with 2 layers": {"neighbours_beneath_from_the_first_layer_up": ["1 N at 2.17 Å", "1 Pt at 2.69 Å, 2 Pt at 2.77 Å and 1 Pt at 2.85 Å, and straight above Ta at a depth of 3.45 Å"], "bader_charges_from_the_first_layer_up_e": [-0.34, -0.15], "Hirshfeld_moments_from_the_first_layer_up_muB": [0.0, 0.0], "top_layer's_d_band_centre_within_-10_to_8_eV_of_the_Fermi_level_eV": -1.54, "work_function_eV": 5.69, "atoms_ang": ["Ta 0.000 0.000 2.000", "N 1.551 1.551 2.000", "N 0.407 0.406 4.737", "Ta 1.956 1.955 4.215", "Ta 0.372 0.371 6.881", "N 1.952 1.950 6.480", "Pt 4.924 1.824 8.642", "Pt 6.547 3.444 10.331"]}, "with 3 layers": {"neighbours_beneath_from_the_first_layer_up": ["1 Ta at 2.39 Å, and straight above Ta at a depth of 2.39 Å", "4 Pt at 2.68 Å, and straight above N at a depth of 4.29 Å", "1 Pt at 2.67 Å, 3 Pt at 2.68 Å and 1 Pt at 3.07 Å, and straight above Pt at a depth of 3.07 Å"], "bader_charges_from_the_first_layer_up_e": [-0.35, 0.01, -0.09], "Hirshfeld_moments_from_the_first_layer_up_muB": [0.0, 0.0, 0.0], "top_layer's_d_band_centre_within_-10_to_8_eV_of_the_Fermi_level_eV": -2.0, "work_function_eV": 5.5, "atoms_ang": ["Ta 0.000 0.000 2.000", "N 1.551 1.551 2.000", "N 0.376 0.376 4.345", "Ta 1.915 1.915 4.097", "Ta 0.341 0.341 6.676", "N 1.919 1.919 6.314", "Pt 3.496 3.496 9.063", "Pt 5.050 5.050 10.601", "Pt 6.605 6.605 12.132"]}}, "notes_on_the_results": {"doubts": ["The program questioned the state or energy of the free atom in PBEsol (fractionally_occupied_shell) and the free atom in rev-vdW-DF2 (fractionally_occupied_shell).", "With the stack of 1, a layer moved from r²SCAN+rVV10's structure by 0.6 Å in PBEsol, 0.6 Å in rev-vdW-DF2 and 0.6 Å in RPBE, so that energy is of another structure, which also affects any that is counted from it.", "With the stack of 3, a layer moved from r²SCAN+rVV10's structure by 0.5 Å in PBEsol, 0.5 Å in rev-vdW-DF2 and 2.1 Å in RPBE, so that energy is of another structure, which also affects any that is counted from it.", "Under the stack of 1 an atom of the substrate moved by 0.8 Å in r²SCAN+rVV10, 0.6 Å in PBEsol, 0.6 Å in rev-vdW-DF2 and 0.7 Å in RPBE, so the energy there includes a change of the substrate itself.", "Under the stack of 2 an atom of the substrate moved by 0.9 Å in r²SCAN+rVV10, 0.8 Å in PBEsol, 0.8 Å in rev-vdW-DF2 and 0.8 Å in RPBE, so the energy there includes a change of the substrate itself.", "Under the stack of 3 an atom of the substrate moved by 0.6 Å in r²SCAN+rVV10, 0.4 Å in rev-vdW-DF2 and 0.8 Å in RPBE, so the energy there includes a change of the substrate itself."]}, "run_times": ["r²SCAN+rVV10 relaxation of a clean slab (6 atoms): 105 s on 16 vCPUs (AMD EPYC).", "r²SCAN+rVV10 relaxation of whole layers, with the search for lower states, in the DFT code, 22 runs (7 to 9 atoms): 152 to 2,361 s each on 8 vCPUs (AMD EPYC, Intel Xeon).", "r²SCAN+rVV10 relaxation of whole layers from a shifted start, with no symmetry, in the DFT code, 7 runs (7 to 9 atoms): 115 to 338 s each on 8 vCPUs (AMD EPYC, Intel Xeon).", "PBEsol relaxation of a clean slab, 2 runs (6 atoms): 7 to 44 s each on 16 vCPUs (AMD EPYC).", "PBEsol relaxation of whole layers, with the search for lower states, in the DFT code, 16 runs (7 to 9 atoms): 68 to 390 s each on 8 vCPUs (AMD EPYC, Intel Xeon).", "PBEsol relaxation of whole layers from a shifted start, with no symmetry, in the DFT code, 6 runs (7 to 9 atoms): 27 to 273 s each on 8 vCPUs (AMD EPYC, Intel Xeon).", "rev-vdW-DF2 relaxation of a clean slab, 2 runs (6 atoms): 9 to 40 s each on 16 vCPUs (AMD EPYC).", "rev-vdW-DF2 relaxation of whole layers, with the search for lower states, in the DFT code, 14 runs (7 to 9 atoms): 62 to 416 s each on 8 vCPUs (AMD EPYC, Intel Xeon).", "rev-vdW-DF2 relaxation of whole layers from a shifted start, with no symmetry, in the DFT code, 6 runs (7 to 9 atoms): 35 to 212 s each on 8 vCPUs (AMD EPYC, Intel Xeon).", "RPBE relaxation of a clean slab, 2 runs (6 atoms): 10 to 50 s each on 16 vCPUs (AMD EPYC).", "RPBE relaxation of whole layers, with the search for lower states, in the DFT code, 14 runs (7 to 9 atoms): 45 to 344 s each on 8 vCPUs (AMD EPYC, Intel Xeon).", "RPBE relaxation of whole layers from a shifted start, with no symmetry, in the DFT code, 6 runs (7 to 9 atoms): 28 to 202 s each on 8 vCPUs (AMD EPYC, Intel Xeon).", "r²SCAN+rVV10 single point of a clean slab, with the search for lower states, in the DFT code (6 atoms): 130 s on 16 vCPUs (AMD EPYC).", "r²SCAN+rVV10 states of a free atom in the DFT code (1 atoms): 323 s on 8 vCPUs (AMD EPYC).", "r²SCAN+rVV10 relaxation of a bulk metal in the DFT code (1 atoms): 10 s on 8 vCPUs (AMD EPYC).", "PBEsol single point of a clean slab, with the search for lower states, in the DFT code (6 atoms): 31 s on 16 vCPUs (AMD EPYC).", "PBEsol states of a free atom in the DFT code (1 atoms): 22 s on 8 vCPUs (AMD EPYC).", "PBEsol relaxation of a bulk metal in the DFT code (1 atoms): 7 s on 8 vCPUs (AMD EPYC).", "rev-vdW-DF2 single point of a clean slab, with the search for lower states, in the DFT code (6 atoms): 46 s on 16 vCPUs (AMD EPYC).", "rev-vdW-DF2 states of a free atom in the DFT code (1 atoms): 52 s on 8 vCPUs (AMD EPYC).", "rev-vdW-DF2 relaxation of a bulk metal in the DFT code (1 atoms): 14 s on 8 vCPUs (AMD EPYC).", "RPBE single point of a clean slab, with the search for lower states, in the DFT code (6 atoms): 33 s on 16 vCPUs (AMD EPYC).", "RPBE states of a free atom in the DFT code (1 atoms): 31 s on 8 vCPUs (AMD EPYC).", "RPBE relaxation of a bulk metal in the DFT code (1 atoms): 9 s on 8 vCPUs (AMD EPYC)."]}